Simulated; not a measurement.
{"material": "Pnnm CaBr₂(010) on I-42d ZnSiAs₂(110)", "family": "junctions of semiconductors and insulators", "design": {"substrate": "ZnSiAs2", "film": "CaBr2", "fit": 1}, "method": "One abrupt interface between two stoichiometric slabs in vacuum, at 0 K, with the film strained to the substrate. Indices are on the axes of each space group's standard setting. Each crystal was relaxed beforehand in r²SCAN+rVV10 in VASP. The learned potential PET-MAD ranked its faces and endings, and with D3 chose the arrangement, and but for magnetic metals and some other magnets set the film's thinning and inner displacements and each slab's far face, which DFT holds as they are. r²SCAN+rVV10 in our DFT code (PAW, 480 eV, dipole correction) relaxed up to 6 Å on each side of the interface, and the same atoms of each slab alone, for up to three pairs of endings. The values are those of the pair with the highest work of separation less the cost of its two cuts, which is the potential's less what the bare slabs gain in DFT. Band edges are those of the unstrained bulk crystals in HSE06, plus any spin–orbit shift from r²SCAN in VASP, lined up by the atoms' potentials in each slab's middle, and followed to the interface along any field there.", "check_against_measurements": {"summary": "The valence offsets were compared with published measurements on 103 pairs, whatever face was measured, and the conduction offsets on 40, many of them derived from measured gaps. They were 0.91 and 0.93 eV off (root mean square). Half of the valence offsets were within 0.38 eV, but 19 missed by over 1 eV, and the worst by 3.9 eV. Sorted afterwards, those with a face that is said to be made neutral by a partly filled plane, or with a warning of a field, did no better than predicting no change, and those with a gap of over 6 eV were about 1.2 eV off. The work and the dipole are unchecked. About a fifth of the library was added after this comparison: most of its magnets, ordered alloys and semimetals, every crystal of over 24 atoms, and those with Pr, Nd or a noble gas.", "properties": {"valence offset": {"bar": "missed, with a mean error in a change of 0.92 eV, against a bar of 0.35 and 1.76 for predicting no change", "least_change_taken_as_resolved": "0.95 eV"}, "conduction offset": {"bar": "missed, with a mean error in a change of 0.70 eV, against a bar of 0.35 and 1.42 for predicting no change", "least_change_taken_as_resolved": "0.95 eV"}}}, "known_limit": "Our DFT code often warns that a k-mesh, which is shifted off Γ, lacks the crystal's symmetry. For 107 bulk crystals with that warning, the HSE06 gaps were within 0.1 eV of VASP's. Its effect on the slabs is untested.", "warnings": ["Nothing tests how far the two crystals would react in time, or whether this interface could be grown. Other faces, endings or oxygen contents can give very different values."], "caution": "Some of these results are doubtful; see the notes after them.", "substrate": {"formula": "ZnSiAs2", "space_group": "I-42d", "lattice_lengths_A": [5.592, 5.592, 10.902], "face": "(110)", "cells_in_the_ending": 1, "outer_planes_before_relaxing": "ZnSiAs₂, ZnSiAs₂ at 2.0 Å", "on_the_relaxed_bare_face": "each element's outermost atom lies at a depth of 0.0 Å for As, 0.8 Å for Zn and 0.9 Å for Si", "hse06_gap_eV": 1.69, "r2scan_rvv10_gap_without_spin_orbit_coupling_eV": 1.37, "spin_orbit_coupling_included": true, "bare_ionisation_energy_eV": 5.37, "bare_electron_affinity_eV": 3.68}, "film": {"formula": "CaBr2", "space_group": "Pnnm", "lattice_lengths_A": [6.596, 6.896, 4.333], "face": "(010)", "cells_in_the_ending": 1, "outer_planes_before_relaxing": "Br, Ca at 1.2 Å, Br at 2.4 Å", "on_the_relaxed_bare_face": "each element's outermost atom lies at a depth of 0.0 Å for Br and 1.3 Å for Ca", "note": "The lattice lengths are the unstrained crystal's, and the bare levels the strained film's.", "hse06_gap_eV": 5.89, "r2scan_rvv10_gap_without_spin_orbit_coupling_eV": 5.06, "spin_orbit_coupling_included": true, "bare_ionisation_energy_eV": 8.04, "bare_electron_affinity_eV": 2.15}, "fit": "3 cells of CaBr₂(010) on 2 of ZnSiAs₂(110), with [101] along [1-10], in 86.2 Å² and 150 atoms; the film is strained by +3.8% and −3.1% in the plane and +0.0% along its normal", "values": {"valence_offset_eV": -2.63, "conduction_offset_eV": 1.56, "work_of_separation_J_per_m2": 0.45, "shortest_distance_across_A": 2.34, "interface_dipole_eV": 0.04, "alignment": "straddling (type I), with the lower conduction edge in ZnSiAs₂ and the higher valence edge in ZnSiAs₂"}, "standard_errors": {}, "definitions": {"valence_offset_eV": "The film's valence edge less the substrate's.", "conduction_offset_eV": "The film's conduction edge less the substrate's.", "work_of_separation_J_per_m2": "The energy to part the interface into two relaxed slabs, with the film still strained.", "shortest_distance_across_A": "The shortest distance between an atom of the substrate and one of the film.", "interface_dipole_eV": "How far joining raises the film's levels against the substrate's, from where a common vacuum level puts them."}, "search": ["the learned potential PET-MAD, with D3's dispersion, relaxed 32 placings, and has a work of separation of 0.47 J/m² for this one", "ZnSiAs₂ ends, before relaxing and in one cell of its face, in ZnSiAs₂, ZnSiAs₂ at 2.0 Å", "CaBr₂ ends, before relaxing and in one cell of its face, in Br, Ca at 1.2 Å, Br at 2.4 Å"], "other_endings": [], "bonding": "shortest distance across 2.34 Å (Br–Si, the film's atom first); contacts within 1.17 times their covalent radii and 0.7 Å of both atoms' shortest: Br–Si 2.3 per nm² at 2.34–2.46 Å, Br–Zn 1.2 per nm² at 2.60 Å, Ca–As 4.6 per nm² at 2.94–3.22 Å", "structure": {"cell_A": [[4.643, 6.401, 0.0], [-8.825, 6.401, 0.0], [0.0, 0.0, 57.6]], "symbols": "As Zn Si As As Zn Si As As Zn Si As As Zn Si As As Zn Si As As Zn Si As As Zn Si As As Zn Si As As Zn Si As As Zn Si As As Zn Si As As Zn Si As As Zn Si As As Zn Si As As Zn Si As As Zn Si As As Zn Si As As Zn Si As As Zn Si As As Zn Si As As Zn Si As As Zn Si As As Zn Si As As Zn Si As Br Ca Br Br Ca Br Br Ca Br Br Ca Br Br Ca Br Br Ca Br Br Ca Br Br Ca Br Br Ca Br Br Ca Br Br Ca Br Br Ca Br Br Ca Br Br Ca Br Br Ca Br Br Ca Br Br Ca Br Br Ca Br", "substrate_atoms": 96, "positions_from_the_learned_potential_A": [[1.37, 3.94, 7.1], [-2.8, 9.41, 7.9], [-5.17, 6.02, 7.92], [-3.1, 7.0, 7.4], [-6.55, 7.2, 9.39], [2.26, 3.27, 9.34], [-2.06, 6.39, 9.43], [-4.23, 10.42, 9.53], [-3.14, 7.22, 11.39], [-5.44, 6.41, 11.45], [-3.14, 9.58, 11.45], [1.19, 3.96, 11.46], [-4.27, 10.36, 13.36], [-2.09, 6.4, 13.41], [2.32, 3.2, 13.41], [-6.53, 7.24, 13.46], [1.25, 4.04, 15.34], [-3.14, 9.6, 15.39], [-5.46, 6.4, 15.39], [-3.22, 7.16, 15.44], [-6.59, 7.16, 17.31], [2.32, 3.2, 17.36], [-2.09, 6.4, 17.36], [-4.21, 10.44, 17.41], [-3.16, 7.24, 19.29], [-5.46, 6.4, 19.34], [-3.14, 9.6, 19.34], [1.19, 3.96, 19.39], [-4.27, 10.36, 21.27], [-2.09, 6.4, 21.32], [2.32, 3.2, 21.32], [-6.53, 7.24, 21.37], [1.25, 4.04, 23.24], [-3.14, 9.6, 23.29], [-5.46, 6.4, 23.29], [-3.22, 7.16, 23.34], [-6.6, 7.18, 25.23], [2.32, 3.22, 25.25], [-2.07, 6.38, 25.24], [-4.21, 10.43, 25.31], [-3.19, 7.21, 27.14], [-5.51, 6.44, 27.29], [-3.12, 9.57, 27.24], [1.22, 4.04, 27.24], [-4.15, 10.26, 29.24], [-8.54, 6.32, 28.97], [-6.4, 9.45, 29.0], [-6.31, 7.2, 29.44], [-5.36, 3.94, 7.1], [-0.71, 3.01, 7.9], [1.56, 6.02, 7.92], [3.63, 7.0, 7.4], [0.18, 7.2, 9.39], [-4.47, 3.27, 9.34], [-8.79, 6.39, 9.43], [-2.14, 4.02, 9.53], [-1.05, 0.82, 11.39], [1.29, 6.41, 11.45], [-1.05, 3.18, 11.45], [-0.9, 10.36, 11.46], [-2.18, 3.96, 13.36], [4.64, 6.4, 13.41], [0.23, 9.6, 13.41], [0.2, 7.24, 13.46], [-5.49, 4.04, 15.34], [-1.05, 3.2, 15.39], [1.28, 6.4, 15.39], [3.51, 7.16, 15.44], [0.14, 7.16, 17.31], [-4.41, 3.2, 17.36], [4.64, 6.4, 17.36], [-2.12, 4.04, 17.41], [-1.07, 0.84, 19.29], [1.28, 6.4, 19.34], [-1.05, 3.2, 19.34], [-0.9, 10.36, 19.39], [-2.18, 3.96, 21.27], [4.64, 6.4, 21.32], [0.23, 9.6, 21.32], [0.2, 7.24, 21.37], [-5.49, 4.04, 23.24], [-1.05, 3.2, 23.29], [1.28, 6.4, 23.29], [3.51, 7.16, 23.34], [0.16, 7.15, 25.25], [-4.38, 3.18, 25.23], [4.63, 6.4, 25.27], [-2.09, 4.02, 25.34], [-1.09, 0.82, 27.2], [1.21, 6.5, 27.42], [-0.99, 3.19, 27.29], [-0.92, 10.41, 27.17], [-2.11, 3.88, 29.28], [-1.76, 6.28, 28.84], [0.33, 9.49, 28.9], [0.27, 7.3, 29.59], [1.63, 7.33, 50.5], [3.87, 6.2, 49.19], [1.62, 4.52, 48.19], [-0.69, 1.38, 46.84], [1.56, 2.93, 45.8], [-5.01, 10.76, 44.63], [1.65, 7.56, 43.56], [3.88, 6.13, 42.37], [1.62, 4.7, 41.18], [-0.7, 1.5, 40.1], [1.56, 2.93, 38.92], [-5.01, 10.76, 37.73], [1.65, 7.56, 36.66], [3.83, 6.23, 35.53], [1.72, 5.15, 34.04], [-0.62, 2.29, 33.95], [-7.44, 7.76, 32.11], [1.34, 3.96, 30.85], [-7.35, 7.33, 50.5], [-5.11, 6.2, 49.19], [-2.72, 10.92, 48.19], [-5.03, 7.78, 46.84], [-2.77, 9.33, 45.8], [-5.16, 4.36, 44.63], [-7.33, 7.56, 43.56], [-5.1, 6.13, 42.37], [-2.71, 11.1, 41.18], [-5.04, 7.9, 40.1], [-2.78, 9.33, 38.92], [-5.16, 4.36, 37.73], [-7.33, 7.56, 36.66], [-5.04, 6.18, 35.51], [-2.73, 11.62, 33.74], [-4.97, 8.31, 33.46], [-2.86, 9.34, 31.87], [-5.09, 4.29, 30.89], [-2.86, 7.33, 50.5], [-0.62, 6.2, 49.19], [-2.87, 4.52, 48.19], [-0.54, 7.78, 46.84], [-2.93, 2.93, 45.8], [-0.68, 4.36, 44.63], [-2.84, 7.56, 43.56], [-0.61, 6.13, 42.37], [-2.87, 4.7, 41.18], [-0.55, 7.9, 40.1], [-2.93, 2.93, 38.92], [-0.68, 4.36, 37.73], [-2.84, 7.56, 36.66], [-0.61, 6.01, 35.4], [-3.0, 4.87, 33.95], [-0.78, 8.08, 33.36], [-2.88, 2.37, 32.08], [3.59, 6.73, 31.1]], "relaxed_positions_A": [[1.37, 3.94, 7.1], [-2.8, 9.41, 7.9], [-5.17, 6.02, 7.92], [-3.1, 7.0, 7.4], [-6.55, 7.2, 9.39], [2.26, 3.27, 9.34], [-2.06, 6.39, 9.43], [-4.23, 10.42, 9.53], [-3.14, 7.22, 11.39], [-5.44, 6.41, 11.45], [-3.14, 9.58, 11.45], [1.19, 3.96, 11.46], [-4.27, 10.36, 13.36], [-2.09, 6.4, 13.41], [2.32, 3.2, 13.41], [-6.53, 7.24, 13.46], [1.25, 4.04, 15.34], [-3.14, 9.6, 15.39], [-5.46, 6.4, 15.39], [-3.22, 7.16, 15.44], [-6.59, 7.16, 17.31], [2.32, 3.2, 17.36], [-2.09, 6.4, 17.36], [-4.21, 10.44, 17.41], [-3.16, 7.24, 19.29], [-5.46, 6.4, 19.34], [-3.14, 9.6, 19.34], [1.19, 3.96, 19.39], [-4.27, 10.36, 21.27], [-2.09, 6.4, 21.32], [2.32, 3.2, 21.32], [-6.53, 7.24, 21.37], [1.25, 4.04, 23.24], [-3.14, 9.6, 23.29], [-5.46, 6.4, 23.29], [-3.22, 7.16, 23.34], [-6.61, 7.18, 25.23], [2.32, 3.21, 25.25], [-2.07, 6.38, 25.25], [-4.21, 10.43, 25.32], [-3.18, 7.21, 27.15], [-5.51, 6.45, 27.29], [-3.12, 9.57, 27.24], [1.22, 4.04, 27.26], [-4.15, 10.26, 29.24], [-8.51, 6.32, 28.97], [-6.4, 9.45, 29.02], [-6.29, 7.2, 29.46], [-5.36, 3.94, 7.1], [-0.71, 3.01, 7.9], [1.56, 6.02, 7.92], [3.63, 7.0, 7.4], [0.18, 7.2, 9.39], [-4.47, 3.27, 9.34], [-8.79, 6.39, 9.43], [-2.14, 4.02, 9.53], [-1.05, 0.82, 11.39], [1.29, 6.41, 11.45], [-1.05, 3.18, 11.45], [-0.9, 10.36, 11.46], [-2.18, 3.96, 13.36], [4.64, 6.4, 13.41], [0.23, 9.6, 13.41], [0.2, 7.24, 13.46], [-5.49, 4.04, 15.34], [-1.05, 3.2, 15.39], [1.28, 6.4, 15.39], [3.51, 7.16, 15.44], [0.14, 7.16, 17.31], [-4.41, 3.2, 17.36], [4.64, 6.4, 17.36], [-2.12, 4.04, 17.41], [-1.07, 0.84, 19.29], [1.28, 6.4, 19.34], [-1.05, 3.2, 19.34], [-0.9, 10.36, 19.39], [-2.18, 3.96, 21.27], [4.64, 6.4, 21.32], [0.23, 9.6, 21.32], [0.2, 7.24, 21.37], [-5.49, 4.04, 23.24], [-1.05, 3.2, 23.29], [1.28, 6.4, 23.29], [3.51, 7.16, 23.34], [0.16, 7.14, 25.26], [-4.37, 3.17, 25.22], [4.62, 6.4, 25.27], [-2.09, 4.02, 25.35], [-1.09, 0.82, 27.21], [1.2, 6.49, 27.44], [-0.99, 3.19, 27.3], [-0.92, 10.42, 27.18], [-2.11, 3.87, 29.28], [-1.76, 6.28, 28.85], [0.32, 9.5, 28.91], [0.27, 7.31, 29.61], [1.63, 7.35, 50.52], [3.87, 6.22, 49.2], [1.62, 4.54, 48.2], [-0.69, 1.4, 46.86], [1.56, 2.95, 45.82], [-5.01, 10.78, 44.64], [1.65, 7.58, 43.57], [3.88, 6.15, 42.38], [1.63, 4.72, 41.2], [-0.7, 1.52, 40.12], [1.56, 2.95, 38.93], [-5.01, 10.78, 37.74], [1.65, 7.58, 36.67], [3.84, 6.24, 35.5], [1.73, 5.08, 34.11], [-0.63, 2.29, 33.96], [-7.45, 7.77, 32.1], [1.32, 3.97, 30.87], [-7.35, 7.35, 50.52], [-5.1, 6.22, 49.2], [-2.71, 10.94, 48.2], [-5.02, 7.8, 46.86], [-2.77, 9.36, 45.82], [-5.16, 4.38, 44.64], [-7.33, 7.58, 43.57], [-5.09, 6.15, 42.38], [-2.71, 11.12, 41.2], [-5.03, 7.93, 40.12], [-2.77, 9.35, 38.93], [-5.16, 4.38, 37.74], [-7.33, 7.58, 36.67], [-5.04, 6.2, 35.48], [-2.71, 11.61, 33.76], [-4.95, 8.31, 33.43], [-2.82, 9.3, 31.82], [-5.08, 4.31, 30.91], [-2.86, 7.35, 50.52], [-0.62, 6.22, 49.2], [-2.87, 4.54, 48.2], [-0.53, 7.8, 46.86], [-2.92, 2.95, 45.82], [-0.67, 4.38, 44.64], [-2.84, 7.58, 43.57], [-0.6, 6.15, 42.38], [-2.86, 4.72, 41.2], [-0.54, 7.93, 40.12], [-2.93, 2.95, 38.93], [-0.67, 4.38, 37.74], [-2.84, 7.58, 36.67], [-0.61, 6.02, 35.39], [-2.99, 4.88, 33.99], [-0.74, 8.08, 33.38], [-2.87, 2.38, 32.03], [3.58, 6.72, 31.14]], "largest_force_eV_per_A": 0.069}, "notes_on_the_results": {"warnings": ["The joined cell has rearranged, moving an atom of Br in CaBr₂ by 4.1 Å, and another search could end elsewhere.", "The crystals have begun to react or mix, and the values include that. These atoms have lost at least half of their shortest bonds to their own crystal, and are bonded to the other: 1 Br of CaBr₂ (from Ca to Si)."]}, "run_times": ["structure search with the learned potential PET-MAD and D3 (150 atoms): 502 s on 16 vCPUs (AMD EPYC).", "r²SCAN+rVV10 potentials and edges of a bulk crystal in our DFT code, 2 runs (6 to 8 atoms): 4 to 8 s each on 16 vCPUs (AMD EPYC).", "HSE06 band edges of a bulk crystal in our DFT code, 2 runs (6 to 8 atoms): 7 to 18 s each on 16 vCPUs (AMD EPYC, Intel Xeon).", "r²SCAN+rVV10 relaxation of a slab in our DFT code, 3 runs (54 to 150 atoms): 20 to 174 s each on 16 vCPUs (AMD EPYC, Intel Xeon).", "r²SCAN+rVV10 single point of a slab in our DFT code, 3 runs (54 to 150 atoms): 23 to 278 s each on 16 vCPUs (AMD EPYC)."]}